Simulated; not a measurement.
{"formula": "Ca4InGe3", "space_group": "Pmm2", "property": "orbital make-up of the electronic states", "method": {"name": "r²SCAN, with Löwdin's projections of the states", "program": "our DFT code", "known_error": "In our tests on 61 crystals, our DFT code and VASP agreed within 0.05 eV on a centre and 1 point on a share nine times in ten, but another choice of orbitals often changes a share by 10 to 60% of itself, and typically moves a centre by 0.1 eV, or by 0.3 for an early metal's d and 0.7 for a metal's p."}, "notes": ["Our DFT code projects the states on free atoms' orbitals, made orthogonal by Löwdin's method, and our own script averages over energy, so counts and shares are approximate.", "A shell's centre is the mean energy of the middle 80% of its filled states, over all its element's atoms, and its marks are the means around their 10% and 90% points. Its count includes its share of the bonds, so a formally empty shell has one too.", "Energies are from the Fermi level, and states are counted down to −17 eV. A shell may have gaps between its marks, so its centre is a mean and needn't be a level. Weight in a distant band can pull a mark far out, and the centre too.", "Densities of states are of both spins, and are converged to about 5%, except beside narrow peaks and in dips. Those at the Fermi level are averaged over about 0.1 eV, so beside a steep edge they take in its tail.", "The rest of the states lies in shells that aren't named, such as most elements' outer s, or in no orbital, as between the atoms. Most metals' empty p shells aren't projected on, so their neighbours' counts and shares take in part of that weight.", "The empty d shell of Ca is projected on for the shares, and not for the counts.", "The d shell of Ca is wide enough to take in part of the neighbours' states, so its weight at the Fermi level can be too high.", "These states are calculated without spin–orbit coupling, which would split In 5p."], "structure": {"cell": {"a": 4.182, "b": 4.571, "c": 10.989}, "sites": [["Ca", "1a", 0, 0, 0], ["Ca", "1b", 0, 0.5, 0.4835], ["Ca", "1c", 0.5, 0, 0.2623], ["Ca", "1d", 0.5, 0.5, 0.7684], ["In", "1a", 0, 0, 0.7008], ["Ge", "1b", 0, 0.5, 0.2007], ["Ge", "1c", 0.5, 0, 0.5424], ["Ge", "1d", 0.5, 0.5, 0.0561]], "relaxed_in": "r²SCAN", "starting_structure": "a guess, made by putting other elements into a structure that a learned potential had relaxed, and scaling its cell"}, "values": {"filled_shells": {"In 5s": {"electrons_per_atom": 1.4, "centre_eV": -5.52, "lower_mark_eV": -9.0, "upper_mark_eV": -2.3}, "In 5p": {"electrons_per_atom": 2.9, "centre_eV": -1.9, "lower_mark_eV": -6.3, "upper_mark_eV": -0.6}, "Ge 4s": {"electrons_per_atom": 1.6, "centre_eV": -8.4, "lower_mark_eV": -10.5, "upper_mark_eV": -4.7}, "Ge 4p": {"electrons_per_atom": 3.6, "centre_eV": -2.3, "lower_mark_eV": -5.3, "upper_mark_eV": -0.9}}, "states_at_the_fermi_level_per_eV_per_atom": 0.2, "mean_states_per_eV_per_atom_in_ranges_from_the_fermi_level": {"−1.5 to 0 eV": 0.45, "−0.3 to 0 eV": 0.19, "0 to 0.3 eV": 0.24, "0 to 1.5 eV": 0.5}, "shares_at_the_fermi_level_percent": {"Ca 3d": 46, "Ge 4p": 27, "In 5p": 18, "Ge 4s": 3, "In 5s": 1, "the rest": 6}, "states_at_the_fermi_level_per_eV_per_atom_of_its_element": {"Ca 3d": 0.19, "In 5s": 0.014, "In 5p": 0.29, "Ge 4s": 0.014, "Ge 4p": 0.14}}, "ground_state": {"method": "r²SCAN", "program": "our DFT code", "energy_above_hull_meV_per_atom": 11, "magnetic_order": "none"}, "notes_on_the_results": {"notes": ["Within 1.5 eV of the Fermi level the density of states, per eV and atom and averaged over about 0.1 eV, is highest (0.72) at the lower end of that range. Within 1.5 eV of the Fermi level it is lowest (0.18) at −0.20 eV."]}, "run_times": {"this_property": ["Our DFT code, r²SCAN single point with density of states, 2 runs (8 atoms, 288 k-points, 1,440-point k-mesh for the density of states): 41 to 42 s each on 16 vCPUs (AMD EPYC).", "Of these, the runs added for the analysis of the shells (methods run: r²SCAN) used 11 vCPU-minutes.", "Of these, the runs added for the analysis of the Fermi level (methods run: r²SCAN) used 11 vCPU-minutes.", "A calculation may also rest on runs that weren't added for it."]}}